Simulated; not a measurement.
{"material": "P4/mmm SrNb₄O₆(001) on F-43m CdS(100)", "family": "metals on semiconductors and insulators", "design": {"substrate": "CdS F-43m", "film": "SrNb4O6", "fit": 1}, "method": "One abrupt interface between two stoichiometric slabs in vacuum, at 0 K, with the film strained to the substrate. Indices are on the axes of each space group's standard setting. Each crystal was relaxed beforehand in r²SCAN+rVV10 in VASP. The learned potential PET-MAD ranked its faces and endings, and with D3 chose the arrangement, and but for magnetic metals and some other magnets set the film's thinning and inner displacements and each slab's far face, which DFT holds as they are. r²SCAN+rVV10 in our DFT code (PAW, 480 eV, dipole correction) relaxed up to 6 Å on each side of the interface, and the same atoms of each slab alone, for up to three pairs of endings. The values are those of the pair with the highest work of separation less the cost of its two cuts, which is the potential's less what the bare slabs gain in DFT. Band edges are those of the unstrained bulk crystals in HSE06, plus any spin–orbit shift from r²SCAN in VASP, lined up by the atoms' potentials in each slab's middle, and followed to the interface along any field there.", "check_against_measurements": {"summary": "The barriers were compared with published measurements on 249 pairs, whatever face was measured and with a pair's two barriers related by its measured gap, and were 0.45 eV off for electrons and 0.53 for holes (root mean square), with the largest misses on wide gaps. Their differences between two substrates under one metal beat predicting none, though for electrons only narrowly without the gaps of over 5 eV, but those between two metals on one substrate didn't: they were 0.44 eV off against 0.38, though 70% of those measured at 0.2 eV or more had the right sign. The works were compared with those of 62 pairs, mostly from liquid drops on ceramics or glass and then raised by 28% (the median by which the solid metals' calculated surface energies exceed their liquids' measured surface tensions), and were 0.76 J/m² too high on average, most of all on nitrides, SiC and diamond, and their differences were worse than predicting none (1.04 against 0.54 J/m²). The dipole is unchecked. Where two metals' barriers were calculated to differ by 0.65 eV or more, the measured difference was typically a third of that, so a ranking of metals is the calculation's, and may not hold in real contacts. The 25 electron barriers that were calculated at 0.6 eV or less, with 1.5 eV or more for holes, were 0.5 eV too low on average. About a fifth of the library was added after this comparison: most of its magnets, ordered alloys and semimetals, every crystal of over 24 atoms, and those with Pr, Nd or a noble gas. Eleven electron barriers with those metals, seven of them Cr's, were then 0.77 eV off, or 0.43 without Cr on BN, which was 2.2 eV too low. Three more were stopped unfinished.", "properties": {"electron barrier": {"bar": "missed, with an error in a change of substrate of 0.63 eV, against a bar of 0.40 and 1.31 for predicting no change", "least_change_taken_as_resolved": "0.65 eV"}, "hole barrier": {"bar": "missed, with an error in a change of substrate of 0.80 eV, against a bar of 0.40 and 1.71 for predicting no change", "least_change_taken_as_resolved": "0.8 eV"}}, "failed": {"a barrier's change between two metals on one substrate": "an error of 0.44 eV, against a bar of 0.40 and 0.38 for predicting no change", "work of separation": "an error in a change of 1.04 J/m², against a bar of 0.45 and 0.54 for predicting no change"}}, "known_limit": "Against measurements of liquid metals on crystals with a gap, this method's works of separation did worse than predicting no change. They are those of ideal, clean faces, and can be many times the measured ones, above all on diamond, SiC and nitrides. Our DFT code often warns that a k-mesh, which is shifted off Γ, lacks the crystal's symmetry. For 107 bulk crystals with that warning, the HSE06 gaps were within 0.1 eV of VASP's. Its effect on the slabs is untested.", "warnings": ["Nothing tests how far the two crystals would react in time, or whether this interface could be grown. Other faces, endings or oxygen contents can give very different values."], "caution": "Some of these results are doubtful; see the notes after them.", "substrate": {"formula": "CdS", "space_group": "F-43m", "lattice_lengths_A": [5.862, 5.862, 5.862], "face": "(100)", "cells_in_the_ending": 2, "outer_planes_before_relaxing": "Cd, S₂ at 1.5 Å, Cd₂ at 2.9 Å", "on_the_relaxed_bare_face": "each element's outermost atom lies at a depth of 0.0 Å for Cd and 0.2 Å for S", "hse06_gap_eV": 2.11, "r2scan_rvv10_gap_without_spin_orbit_coupling_eV": 1.5, "spin_orbit_coupling_included": true, "bare_ionisation_energy_eV": 6.21, "bare_electron_affinity_eV": 4.1}, "film": {"formula": "SrNb4O6", "space_group": "P4/mmm", "lattice_lengths_A": [4.162, 4.162, 16.19], "face": "(001)", "cells_in_the_ending": 1, "outer_planes_before_relaxing": "SrO, NbO₂ at 2.0 Å", "on_the_relaxed_bare_face": "each element's outermost atom lies at a depth of 0.0 Å for O, 0.3 Å for Sr and 1.9 Å for Nb", "note": "The lattice lengths are the unstrained crystal's, and the bare levels the strained film's.", "bare_work_function_eV": 1.54}, "fit": "2 cells of SrNb₄O₆(001) on 2 of CdS(100), with [1-10] along [001], in 34.4 Å² and 76 atoms; the film is strained by −0.4% and −0.4% in the plane and +0.4% along its normal", "values": {"electron_barrier_eV": -0.26, "hole_barrier_eV": 2.37, "work_of_separation_J_per_m2": 1.04, "shortest_distance_across_A": 2.29, "interface_dipole_eV": -2.3}, "standard_errors": {"electron_barrier_eV": 0.26, "hole_barrier_eV": 0.26, "interface_dipole_eV": 0.26}, "definitions": {"electron_barrier_eV": "The substrate's conduction edge less the Fermi level.", "hole_barrier_eV": "The Fermi level less the substrate's valence edge.", "work_of_separation_J_per_m2": "The energy to part the interface into two relaxed slabs, with the film still strained.", "shortest_distance_across_A": "The shortest distance between an atom of the substrate and one of the film.", "interface_dipole_eV": "How far joining raises the film's levels against the substrate's, from where a common vacuum level puts them.", "standard_errors": "Rough allowances for tied endings, a field in a slab, charge in r²SCAN's bands or a semimetal's gap on the k-mesh. They aren't statistical, and leave out the method's own error."}, "search": ["the learned potential PET-MAD, with D3's dispersion, relaxed 32 placings of 4 pairs of endings, and has a work of separation of 1.23 J/m² for this one", "CdS(100) is made neutral by a partly filled outer plane, and ends, before relaxing and in 2 cells of its face, in Cd, S₂ at 1.5 Å, Cd₂ at 2.9 Å", "SrNb₄O₆ ends, before relaxing and in one cell of its face, in SrO, NbO₂ at 2.0 Å"], "other_endings": ["in the same DFT with SrNb₄O₆ ending in NbO₂, Nb₂O at 2.2 Å, which ranks 0.05 J/m² behind: electron barrier −0.29 eV, hole barrier 2.40 eV, dipole −0.83 eV and work of separation 1.01 J/m², with a bare work function of 2.98 eV for SrNb₄O₆ and O–Cd nearest across (its joined cell's furthest atom, of Cd, moved 1.14 Å; less sure, for charge in r²SCAN's own bands, a negative barrier and a rearranged bare slab)", "in the same DFT with CdS ending in S, Cd₂ at 1.5 Å, S₂ at 2.9 Å, which ranks 0.26 J/m² behind: electron barrier 0.12 eV, hole barrier 1.99 eV, dipole −4.28 eV and work of separation 1.09 J/m², with a bare ionisation energy of 7.82 eV for CdS and Sr–S nearest across (its joined cell's furthest atom, of O, moved 0.49 Å; less sure, for charge in r²SCAN's own bands)"], "bonding": "shortest distance across 2.29 Å (O–Cd, the film's atom first); contacts within 1.17 times their covalent radii and 0.7 Å of both atoms' shortest: O–Cd 2.9 per nm² at 2.29 Å, Sr–S 5.8 per nm² at 2.98 Å", "structure": {"cell_A": [[4.145, 4.145, 0.0], [-4.145, 4.145, 0.0], [0.0, 0.0, 51.2]], "symbols": "Cd S S Cd Cd S S Cd Cd S S Cd Cd S S Cd Cd S S Cd Cd S S Cd Cd S S Cd Cd S S Cd O O Nb Nb Nb O Nb O O O Nb Nb Nb O O Sr O Nb O O O Sr O O Nb Nb Nb O Nb O O O Nb Nb Nb O O Sr O Nb O O O Sr", "substrate_atoms": 32, "positions_from_the_learned_potential_A": [[0.0, 8.28, 6.76], [1.82, 4.14, 6.96], [-1.82, 4.14, 6.96], [-2.07, 6.21, 8.45], [2.07, 6.22, 8.45], [0.0, 2.06, 9.94], [-0.0, 6.23, 9.94], [-0.0, 0.0, 11.39], [-0.0, 4.15, 11.39], [2.07, 4.15, 12.85], [-2.07, 4.15, 12.85], [-2.07, 6.22, 14.32], [-2.07, 2.07, 14.32], [-0.0, 2.07, 15.78], [-0.0, 6.22, 15.78], [-4.15, 4.15, 17.25], [0.0, 4.15, 17.25], [2.07, 4.15, 18.71], [-2.07, 4.15, 18.71], [2.07, 2.07, 20.18], [-2.07, 2.07, 20.18], [-0.0, 2.07, 21.64], [-0.0, 6.22, 21.64], [-4.15, 4.15, 23.11], [0.0, 4.15, 23.11], [2.06, 4.15, 24.59], [-2.05, 4.14, 24.64], [1.98, 2.11, 26.0], [1.98, 6.18, 26.01], [-0.05, 1.82, 27.55], [-0.05, 6.48, 27.55], [-0.4, 4.15, 27.92], [-1.08, 6.23, 44.44], [-3.15, 4.15, 44.44], [-1.07, 4.16, 44.31], [-1.08, 6.21, 42.4], [-3.15, 4.15, 42.4], [1.0, 2.08, 42.22], [-1.08, 4.15, 40.2], [-1.08, 6.23, 40.2], [-3.15, 4.15, 40.2], [1.0, 2.08, 38.16], [-1.08, 6.22, 38.07], [-3.15, 4.15, 38.06], [-1.08, 4.15, 36.11], [-1.08, 6.22, 35.94], [-3.15, 4.15, 35.94], [1.05, 2.05, 34.16], [-1.25, 4.16, 33.98], [-0.96, 4.15, 32.07], [-0.95, 6.21, 32.05], [-3.1, 4.16, 31.91], [-1.05, 4.14, 30.08], [1.26, 2.07, 30.27], [-1.08, 2.08, 44.44], [0.99, 4.15, 44.44], [3.07, 4.16, 44.31], [-1.08, 2.07, 42.4], [0.99, 4.15, 42.4], [1.0, 6.22, 42.22], [3.07, 4.15, 40.2], [-1.08, 2.08, 40.2], [1.0, 4.15, 40.2], [1.0, 6.23, 38.16], [-1.08, 2.08, 38.07], [1.0, 4.15, 38.06], [3.07, 4.15, 36.11], [-1.08, 2.08, 35.94], [0.99, 4.15, 35.94], [1.05, 6.24, 34.17], [3.15, 4.15, 34.0], [3.16, 4.15, 32.05], [-0.98, 2.09, 32.07], [1.01, 4.13, 32.27], [2.66, 4.16, 30.22], [1.26, 6.24, 30.27]], "relaxed_positions_A": [[0.0, 8.28, 6.76], [1.82, 4.14, 6.96], [-1.82, 4.14, 6.96], [-2.07, 6.21, 8.45], [2.07, 6.22, 8.45], [0.0, 2.06, 9.94], [-0.0, 6.23, 9.94], [0.0, 0.0, 11.39], [0.0, 4.15, 11.39], [2.07, 4.15, 12.85], [-2.07, 4.15, 12.85], [-2.07, 6.22, 14.32], [-2.07, 2.07, 14.32], [0.0, 2.07, 15.78], [0.0, 6.22, 15.78], [-4.15, 4.15, 17.25], [0.0, 4.15, 17.25], [2.07, 4.15, 18.71], [-2.07, 4.15, 18.71], [2.07, 2.07, 20.18], [-2.07, 2.07, 20.18], [0.0, 2.07, 21.64], [0.0, 6.22, 21.64], [-4.15, 4.15, 23.11], [0.0, 4.15, 23.11], [2.07, 4.15, 24.57], [-2.06, 4.14, 24.59], [2.05, 2.12, 26.05], [2.05, 6.17, 26.05], [0.03, 1.83, 27.57], [0.03, 6.45, 27.58], [-0.81, 4.14, 27.93], [-1.12, 6.22, 44.53], [-3.2, 4.15, 44.53], [-1.12, 4.15, 44.4], [-1.12, 6.21, 42.49], [-3.2, 4.15, 42.49], [0.95, 2.07, 42.31], [-1.12, 4.15, 40.29], [-1.12, 6.22, 40.29], [-3.19, 4.14, 40.29], [0.95, 2.07, 38.25], [-1.12, 6.22, 38.16], [-3.19, 4.15, 38.15], [-1.12, 4.15, 36.2], [-1.12, 6.22, 36.03], [-3.19, 4.15, 36.03], [0.99, 2.07, 34.28], [-1.3, 4.16, 34.09], [-1.04, 4.16, 32.17], [-1.04, 6.22, 32.13], [-3.16, 4.17, 31.92], [-0.83, 4.1, 30.22], [1.05, 2.19, 30.35], [-1.12, 2.08, 44.53], [0.95, 4.15, 44.53], [3.03, 4.15, 44.4], [-1.12, 2.06, 42.49], [0.95, 4.15, 42.49], [0.95, 6.22, 42.31], [3.02, 4.15, 40.29], [-1.12, 2.07, 40.29], [0.95, 4.14, 40.29], [0.95, 6.22, 38.25], [-1.12, 2.07, 38.16], [0.95, 4.15, 38.15], [3.02, 4.15, 36.2], [-1.12, 2.07, 36.03], [0.95, 4.15, 36.03], [0.99, 6.23, 34.27], [3.15, 4.13, 34.09], [3.1, 4.16, 32.14], [-1.06, 2.08, 32.18], [0.95, 4.14, 32.44], [2.59, 4.17, 30.32], [1.07, 6.14, 30.35]], "largest_force_eV_per_A": 0.039}, "notes_on_the_results": {"warnings": ["CdS's bare levels, and so the dipole, are those of its partly filled plane, and may be far from a real surface's. So may the line-up, where the crystals hardly bond.", "The Fermi level has reached r²SCAN's own conduction band, whose carriers hold it back, so the barriers are less sure. The edges are read just behind the relaxed atoms.", "A negative barrier's size isn't reliable, since the edges were corrected after the charge had settled, and the k-mesh misses the band's extremum. It means that there is little or no barrier, and that the other is about the gap.", "The joined cell has rearranged, moving an atom of Cd in CdS by 1.3 Å, and another search could end elsewhere.", "Alone, the slab of CdS has rearranged, moving an atom of Cd by 1.2 Å. Its bare levels are that slab's, and the work is measured against it."]}, "run_times": ["structure search with the learned potential PET-MAD and D3 (76 atoms): 262 s on 16 vCPUs (AMD EPYC).", "r²SCAN+rVV10 potentials and edges of a bulk crystal in our DFT code (2 atoms): 13 s on 16 vCPUs (Intel Xeon).", "HSE06 band edges of a bulk crystal in our DFT code (2 atoms): 7 s on 16 vCPUs (Intel Xeon).", "r²SCAN+rVV10 relaxation of a slab in our DFT code, 6 runs (32 to 76 atoms): 50 to 732 s each on 16 vCPUs (AMD EPYC, Intel Xeon).", "r²SCAN+rVV10 single point of a slab in our DFT code, 4 runs (32 to 76 atoms): 44 to 185 s each on 16 vCPUs (AMD EPYC).", "r²SCAN+rVV10 relaxation of a slab in our DFT code (44 atoms): 204 s on 16 vCPUs (Intel Xeon).", "r²SCAN+rVV10 single point of a slab in our DFT code, 3 runs (44 to 76 atoms): 80 to 987 s each on 16 vCPUs (AMD EPYC, Intel Xeon)."]}